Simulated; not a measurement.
{"formula": "BaCr2S4", "space_group": "Pmmn", "property": "effective masses", "method": {"name": "r²SCAN without spin–orbit coupling or phonons, as the bare bands' conductivity masses, averaged over each edge's carriers at 300 K", "program": "The DFT code and BoltzTraP2 26.3.1", "known_error": "We have no test on magnets or on bands as narrow as its holes', whose masses depend strongly on the functional, and whose real carriers often hop as small polarons."}, "notes": ["A carrier's mass is the harmonic mean over directions.", "The distance to the next band is the least at one k-point, among the states within 0.1 eV of the edge.", "The moments are held in their order, which a real crystal may have lost at 300 K. Another order, even of nearly the same energy, can halve or double a heavy mass.", "Coordinates of k are in the reciprocal axes of the conventional cell.", "The remaining notes are on the crystal's structure and ground state.", "r²SCAN can choose the wrong magnetic order, or give one to a crystal that really has none."], "caution": "Some of these results are doubtful; see the notes after them.", "values": {"electron_mass_mₑ": 2.0, "electron_masses_by_direction_mₑ": {"along a": 1.2, "along c": 1.6, "along b": 34}, "electron_density_of_states_mass_mₑ": 5.3, "effective_density_of_conduction_states_at_300_K_per_cm3": 3e+20, "conduction_bottom_at": "zone-boundary point k = (0, 0.5, 0)", "distance_to_the_next_conduction_band_of_its_spin_eV": 0.0, "hole_mass_mₑ": 7.9, "hole_masses_by_direction_mₑ": {"along a": 4.9, "along c": 6.9, "along b": 32}, "hole_density_of_states_mass_mₑ": 12, "effective_density_of_valence_states_at_300_K_per_cm3": 1.1e+21, "valence_top_at": "near k = (0, 0.12, 0.25)", "distance_to_the_next_valence_band_of_its_spin_eV": 0.0}, "structure": {"origin_choice": 2, "cell": {"a": 7.128, "b": 14.455, "c": 6.19}, "sites": [["Ba", "2a", 0.25, 0.25, 0.1391], ["Ba", "2b", 0.25, 0.75, 0.4689], ["Cr", "4c", 0, 0, 0], ["Cr", "4e", 0.25, 0.0019, 0.4971], ["S", "4e", 0.25, 0.0891, 0.826], ["S", "4e", 0.25, 0.5875, 0.1615], ["S", "8g", 0.001, 0.5905, 0.6662]], "relaxed_in": "r²SCAN", "starting_structure": "a guess, made by putting other elements into another crystal's structure, and relaxing or resizing it with learned potentials"}, "ground_state": {"method": "r²SCAN", "program": "dft", "energy_above_hull_meV_per_atom": 0, "magnetic_order": "antiferromagnetic", "kind_of_order_is_decided_in_this_method": false}, "notes_on_the_results": {"notes": ["HSE06 puts the valence top at zone-boundary point k = (0, 0.5, 0), so the holes' masses may differ from these.", "The remaining notes are on the crystal's structure and ground state.", "The magnetic order is undecided, since the lowest states are too close to rank with confidence.", "The gap depends on the order: in r²SCAN and on the same k-points, another state, with a net moment of 6.0 μB per formula unit, has a gap that is 0.25 eV narrower.", "Without a U, the gap in r²SCAN of a compound with moments on an open d shell can be several times too narrow."]}, "run_times": {"this_property": ["r²SCAN single point with band energies, 9 runs (28 atoms, 108 k-points, spin-polarised): from 37 s (bands at 1 k-point) to 2.7 min (bands at 257 k-points) on 16 vCPUs (AMD EPYC), summing to 17 min.", "BoltzTraP2, band interpolation and Boltzmann transport (28 atoms, 30 bands, 703 irreducible k-points): 23 s on 4 vCPUs (AMD EPYC).", "Together these used 4.6 vCPU-hours."]}}